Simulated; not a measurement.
{"formula": "Rb2Os3O5Cl7", "space_group": "C2/c", "property": "pair of antisites", "of": {"defect": "Os and Rb on each other's sites", "charge": 0}, "method": {"name": "r²SCAN supercell, relaxed in a fixed cell", "program": "dft", "known_error": "It wasn't checked against measurement; in our tests larger cells changed it by up to 0.52 eV, and may change it by more where the two atoms aren't neighbours or leave their sites."}, "notes": ["An element's sites are numbered in the order in which the structure lists them.", "The values leave out spin–orbit coupling.", "The remaining notes are on the crystal's structure and ground state.", "Without a U, r²SCAN can turn an insulating oxide or halide with moments into a metal.", "r²SCAN can give a metal moments that are too large, or that the real one lacks, and can choose the wrong order."], "values": {"energy_to_exchange_two_nearby_atoms_eV": null}, "structure": {"cell": {"a": 16.961, "b": 8.518, "c": 10.511, "beta": 108.23}, "sites": [["Rb", "8f", 0.2153, 0.0438, 0.359], ["Os", "4e", 0, 0.443, 0.25], ["Os", "8f", 0.0014, 0.2108, 0.9578], ["O", "4a", 0, 0, 0], ["O", "8f", 0.0004, 0.2933, 0.1204], ["O", "8f", 0.0004, 0.4025, 0.8765], ["Cl", "4e", 0, 0.9171, 0.25], ["Cl", "8f", 0.1459, 0.2019, 0.6175], ["Cl", "8f", 0.1485, 0.2116, 0.0314], ["Cl", "8f", 0.1482, 0.4393, 0.3237]], "relaxed_in": "r²SCAN", "starting_structure": "a guess, made by putting other elements into another crystal's structure, and relaxing or resizing it with learned potentials"}, "ground_state": {"method": "r²SCAN", "program": "dft", "energy_above_hull_meV_per_atom": 0, "magnetic_order": "antiferromagnetic"}, "notes_on_the_results": {"notes": ["Its energy isn't settled. Of the 59 atoms over 5.0 Å away, it moves 2 by more than the 0.5 Å that is allowed. The largest such move is Rb's 0.63 Å, so the supercell may be too small for it, or the crystal unstable. It changes the moments of atoms over 5.0 Å away by up to 0.4 μB, so the supercell has left the crystal's magnetic state. In a supercell of 102 atoms that repeats every 12.0 Å, the calculation gave 6.16 eV for the exchange of Os2–Rb (4.61 Å). The cell's net moment changed by 4.10 μB. A lone swap's energy in this crystal may be very different, so nothing here counts as a value. A learned potential (PET-OMat) gave DFT its first guess.", "The remaining notes are on the crystal's structure and ground state.", "Spin–orbit coupling takes the ground state's density of states at the Fermi level from 0.10 to 0.00 per eV per atom."]}, "run_times": {"this_property": ["The learned potential PET-OMat, relaxations of a supercell with an antisite pair (102 atoms, 8 defect positions): 4.1 min on 16 vCPUs (AMD EPYC).", "r²SCAN relaxation in a fixed cell, 3 runs (102 atoms, 8 k-points, spin-polarised): from 7.3 min (7 steps) to 28 min (16 steps) on 16 vCPUs (Intel Xeon), summing to 44 min.", "r²SCAN single point, 6 runs (spin-polarised): from 42 s (34 atoms, 81 k-points) to 11 min (102 atoms, 3×3×3 k-mesh) on 16 vCPUs, summing to 30 min.", "Together these used 21 vCPU-hours.", "Its runs, timed or not, include those on the perfect crystal."]}}